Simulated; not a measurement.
{"material": "Pm-3m KNiF₃(100) on R-3m LiCoO₂(10-14)", "family": "junctions of semiconductors and insulators", "design": {"substrate": "LiCoO2", "film": "KNiF3", "fit": 1}, "method": "One abrupt interface between two stoichiometric slabs in vacuum, at 0 K, with the film strained to the substrate. Indices are on the axes of each space group's standard setting. Each crystal was relaxed beforehand in r²SCAN+rVV10 in VASP. The learned potential PET-MAD ranked its faces and endings, and with D3 chose the arrangement, and but for magnetic metals and some other magnets set the film's thinning and inner displacements and each slab's far face, which DFT holds as they are. r²SCAN+rVV10 in our DFT code (PAW, 480 eV, dipole correction) relaxed up to 6 Å on each side of the interface, and the same atoms of each slab alone, for up to three pairs of endings. The values are those of the pair with the highest work of separation less the cost of its two cuts, which is the potential's less what the bare slabs gain in DFT. Band edges are those of the unstrained bulk crystals in HSE06, plus any spin–orbit shift from r²SCAN in VASP, lined up by the atoms' potentials in each slab's middle, and followed to the interface along any field there.", "check_against_measurements": {"summary": "The valence offsets were compared with published measurements on 103 pairs, whatever face was measured, and the conduction offsets on 40, many of them derived from measured gaps. They were 0.91 and 0.93 eV off (root mean square). Half of the valence offsets were within 0.38 eV, but 19 missed by over 1 eV, and the worst by 3.9 eV. Sorted afterwards, those with a face that is said to be made neutral by a partly filled plane, or with a warning of a field, did no better than predicting no change, and those with a gap of over 6 eV were about 1.2 eV off. The work and the dipole are unchecked. About a fifth of the library was added after this comparison: most of its magnets, ordered alloys and semimetals, every crystal of over 24 atoms, and those with Pr, Nd or a noble gas.", "properties": {"valence offset": {"bar": "missed, with a mean error in a change of 0.92 eV, against a bar of 0.35 and 1.76 for predicting no change", "least_change_taken_as_resolved": "0.95 eV"}, "conduction offset": {"bar": "missed, with a mean error in a change of 0.70 eV, against a bar of 0.35 and 1.42 for predicting no change", "least_change_taken_as_resolved": "0.95 eV"}}}, "known_limit": "Our DFT code often warns that a k-mesh, which is shifted off Γ, lacks the crystal's symmetry. For 107 bulk crystals with that warning, the HSE06 gaps were within 0.1 eV of VASP's. Its effect on the slabs is untested.", "warnings": ["HSE06 can miss a magnet's gap by over 1 eV. It makes those of iron(III)'s and chromium(III)'s oxides too wide, and those of manganese(II)'s compounds too narrow.", "LiCoO₂ is taken to have no magnetic order, and so has no spin here, whether or not r²SCAN would give it a moment.", "Nothing tests how far the two crystals would react in time, or whether this interface could be grown. Other faces, endings or oxygen contents can give very different values."], "substrate": {"formula": "LiCoO2", "space_group": "R-3m", "lattice_lengths_A": [2.803, 2.803, 13.86], "face": "(10-14)", "cells_in_the_ending": 1, "outer_planes_before_relaxing": "LiCoO₂, LiCoO₂ at 2.1 Å", "on_the_relaxed_bare_face": "each element's outermost atom lies at a depth of 0.0 Å for O, 0.0 Å for Li and 0.1 Å for Co", "hse06_gap_eV": 4.25, "r2scan_rvv10_gap_without_spin_orbit_coupling_eV": 1.92, "spin_orbit_coupling_included": false, "bare_ionisation_energy_eV": 6.38, "bare_electron_affinity_eV": 2.13}, "film": {"formula": "KNiF3", "space_group": "Pm-3m", "lattice_lengths_A": [3.974, 3.974, 3.974], "face": "(100)", "cells_in_the_ending": 1, "outer_planes_before_relaxing": "Ni₂F₄, K₂F₂ at 2.0 Å", "on_the_relaxed_bare_face": "each element's outermost atom lies at a depth of 0.0 Å for F, 0.1 Å for Ni and 2.0 Å for K", "space_group_note": "The group is that without the spins. The cell was relaxed in a magnetic order of lower symmetry.", "note": "The lattice lengths are the unstrained crystal's, and the bare levels the strained film's.", "hse06_gap_eV": 6.24, "r2scan_rvv10_gap_without_spin_orbit_coupling_eV": 3.26, "spin_orbit_coupling_included": false, "bare_ionisation_energy_eV": 7.9, "bare_electron_affinity_eV": 1.65}, "fit": "1 cell of KNiF₃(100) on 2 of LiCoO₂(10-14), with [01-1] along [1-210], in 31.6 Å² and 122 atoms; the film is strained by +0.4% and −0.2% in the plane and +0.2% along its normal", "values": {"valence_offset_eV": -1.53, "conduction_offset_eV": 0.47, "work_of_separation_J_per_m2": 2.03, "shortest_distance_across_A": 1.98, "interface_dipole_eV": -0.01, "alignment": "straddling (type I), with the lower conduction edge in LiCoO₂ and the higher valence edge in LiCoO₂"}, "standard_errors": {}, "definitions": {"valence_offset_eV": "The film's valence edge less the substrate's.", "conduction_offset_eV": "The film's conduction edge less the substrate's.", "work_of_separation_J_per_m2": "The energy to part the interface into two relaxed slabs, with the film still strained.", "shortest_distance_across_A": "The shortest distance between an atom of the substrate and one of the film.", "interface_dipole_eV": "How far joining raises the film's levels against the substrate's, from where a common vacuum level puts them."}, "search": ["the learned potential PET-MAD, with D3's dispersion, relaxed 32 placings of 2 pairs of endings, and has a work of separation of 1.77 J/m² for this one", "LiCoO₂ ends, before relaxing and in one cell of its face, in LiCoO₂, LiCoO₂ at 2.1 Å", "KNiF₃ ends, before relaxing and in one cell of its face, in Ni₂F₄, K₂F₂ at 2.0 Å", "the potential has no spin, and was given Mg in place of Ni"], "other_endings": ["in the same DFT with KNiF₃ ending in K₂F₂, Ni₂F₄ at 2.0 Å, which ranks 1.30 J/m² behind: valence offset −1.79 eV, conduction offset +0.20 eV, dipole −1.82 eV and work of separation 0.74 J/m², with a bare ionisation energy of 6.35 eV for KNiF₃ and F–Li nearest across (its joined cell's furthest atom, of Li, moved 0.40 Å)"], "bonding": "shortest distance across 1.98 Å (Ni–O, the film's atom first); contacts within 1.17 times their covalent radii and 0.7 Å of both atoms' shortest: Ni–O 6.3 per nm² at 1.98–2.04 Å, F–Co 6.3 per nm² at 2.01 Å, F–Li 6.3 per nm² at 2.05 Å", "magnetism": ["bulk KNiF₃ is antiferromagnetic, with 1.7 µB on Ni, which came lowest from 4 collinear starts in VASP's r²SCAN before it was relaxed, by 38 meV for each magnetic atom; longer and non-collinear orders weren't tried, and the real crystal's may differ", "in our DFT code's spheres, which differ from VASP's, its magnetic atoms nearest the interface have 1.6 µB on Ni, against 1.7 µB on Ni at the bare face; inside the slab they have 1.7 µB on Ni", "KNiF₃'s cells are counted as magnetic ones, and its slab's moments needn't cancel", "with spins started as in the bulk, the joined cell has 0.0 µB, and its parts 0.0"], "moments_of_the_structures_atoms_bohr_magnetons": [0.0, -0.0, 0.0, -0.0, -0.0, 0.0, -0.0, 0.0, -0.0, 0.0, 0.0, 0.0, -0.0, -0.0, 0.0, 0.0, 0.0, 0.0, -0.0, 0.0, -0.0, -0.0, 0.0, 0.0, 0.0, 0.0, 0.0, 0.01, -0.0, -0.0, 0.01, 0.0, 0.04, -0.0, -0.01, 0.01, 0.0, -0.0, 0.0, -0.0, -0.0, 0.0, -0.0, 0.0, -0.0, 0.0, 0.0, 0.0, -0.0, -0.0, 0.0, 0.0, 0.0, 0.0, -0.0, -0.0, -0.0, -0.0, 0.0, 0.0, 0.0, 0.0, 0.0, -0.0, -0.0, -0.0, -0.0, 0.0, -0.01, -0.0, -0.01, -0.07, 0.0, 0.04, -0.0, -0.04, 1.67, -0.0, -0.0, -1.67, 0.0, 0.0, 0.0, 0.0, -0.0, -0.0, 1.67, -0.0, -0.0, -1.67, 0.0, 0.0, -0.0, 0.0, 0.0, -0.0, 1.68, -0.0, -0.0, -1.68, 0.0, 0.0, 0.0, -0.0, -0.0, -0.0, 1.68, 0.0, 0.0, -1.68, 0.0, 0.0, -0.0, -0.0, 0.0, 0.01, 1.65, 0.0, 0.0, -1.64, -0.0, -0.0], "structure": {"cell_A": [[5.606, 0.0, 0.0], [0.0, 5.641, 0.0], [0.0, 0.0, 50.4]], "symbols": "O Li Co O O Li Co O O Li Co O O Li Co O O Li Co O O Li Co O O Li Co O O Li Co O O Li Co O O Li Co O O Li Co O O Li Co O O Li Co O O Li Co O O Li Co O O Li Co O O Li Co O O Li Co O K F K F Ni F F Ni F F K F K F Ni F F Ni F F K F K F Ni F F Ni F F K F K F Ni F F Ni F F K F K F Ni F F Ni F F", "substrate_atoms": 72, "positions_from_the_learned_potential_A": [[1.4, 1.71, 7.27], [0.0, 0.21, 7.26], [0.0, 2.95, 7.37], [1.4, 4.27, 7.38], [0.0, 3.08, 9.2], [1.4, 1.5, 9.27], [1.4, 4.37, 9.3], [2.8, 0.01, 9.4], [1.4, 4.44, 11.23], [0.0, 2.92, 11.31], [0.0, 0.1, 11.31], [1.4, 1.4, 11.38], [0.0, 0.2, 13.22], [1.4, 4.32, 13.29], [1.4, 1.5, 13.29], [2.8, 2.8, 13.37], [1.4, 1.59, 15.21], [0.0, 0.07, 15.28], [0.0, 2.89, 15.28], [1.4, 4.19, 15.36], [0.0, 2.98, 17.19], [1.4, 1.46, 17.27], [1.4, 4.28, 17.27], [2.8, 5.58, 17.35], [1.4, 4.37, 19.18], [5.6, 2.84, 19.26], [5.61, 0.03, 19.26], [1.4, 1.33, 19.37], [5.6, 0.11, 21.16], [1.4, 4.23, 21.28], [1.4, 1.39, 21.27], [2.81, 2.68, 21.37], [1.4, 1.48, 23.22], [0.02, 5.52, 23.27], [0.0, 2.79, 23.23], [1.4, 4.06, 23.18], [4.21, 1.71, 7.27], [2.8, 0.21, 7.26], [2.8, 2.95, 7.37], [4.21, 4.27, 7.38], [2.8, 3.08, 9.2], [4.2, 1.5, 9.27], [4.2, 4.37, 9.3], [0.0, 0.01, 9.4], [4.2, 4.44, 11.23], [2.8, 2.92, 11.31], [2.8, 0.1, 11.31], [4.2, 1.4, 11.38], [2.8, 0.2, 13.22], [4.2, 4.32, 13.29], [4.2, 1.5, 13.29], [5.61, 2.8, 13.37], [4.2, 1.59, 15.21], [2.8, 0.07, 15.28], [2.8, 2.89, 15.28], [4.2, 4.19, 15.36], [2.8, 2.98, 17.19], [4.2, 1.46, 17.27], [4.2, 4.28, 17.27], [5.61, 5.58, 17.35], [4.21, 4.37, 19.18], [2.8, 2.84, 19.26], [2.8, 0.03, 19.26], [4.21, 1.32, 19.33], [2.81, 0.11, 21.16], [4.2, 4.24, 21.3], [4.21, 1.4, 21.26], [0.0, 2.69, 21.37], [4.21, 1.48, 23.14], [2.79, 5.51, 23.26], [2.8, 2.79, 23.23], [4.21, 4.08, 23.3], [1.41, 4.19, 43.05], [1.4, 1.37, 43.13], [4.21, 1.37, 43.05], [4.21, 4.19, 43.14], [1.4, 1.37, 41.16], [0.0, 5.6, 41.14], [2.81, 5.6, 41.15], [4.21, 4.19, 41.16], [2.8, 2.78, 41.14], [0.0, 2.78, 41.14], [4.2, 1.37, 39.16], [4.21, 4.19, 39.18], [1.4, 4.19, 39.16], [1.4, 1.37, 39.18], [4.21, 4.19, 37.2], [2.81, 2.78, 37.2], [0.0, 2.78, 37.2], [1.4, 1.37, 37.2], [0.0, 5.6, 37.2], [2.81, 5.6, 37.2], [1.4, 4.19, 35.21], [1.4, 1.37, 35.21], [4.21, 1.37, 35.21], [4.21, 4.19, 35.21], [1.4, 1.37, 33.22], [0.0, 5.6, 33.22], [2.81, 5.6, 33.22], [4.21, 4.19, 33.22], [2.81, 2.78, 33.22], [0.0, 2.78, 33.22], [4.21, 1.37, 31.23], [4.21, 4.19, 31.23], [1.4, 4.19, 31.23], [1.4, 1.37, 31.23], [4.21, 4.18, 29.27], [2.81, 2.78, 29.24], [0.0, 2.78, 29.24], [1.4, 1.37, 29.27], [0.0, 5.6, 29.22], [2.8, 5.6, 29.22], [1.4, 4.2, 27.28], [1.4, 1.41, 27.27], [4.21, 1.36, 27.28], [4.21, 4.14, 27.27], [1.4, 1.32, 25.33], [5.6, 5.61, 25.32], [2.81, 5.61, 25.32], [4.21, 4.24, 25.33], [2.8, 2.77, 25.24], [0.01, 2.77, 25.24]], "relaxed_positions_A": [[1.4, 1.71, 7.27], [0.0, 0.21, 7.26], [0.0, 2.95, 7.37], [1.4, 4.27, 7.38], [0.0, 3.08, 9.2], [1.4, 1.5, 9.27], [1.4, 4.37, 9.3], [2.8, 0.01, 9.4], [1.4, 4.44, 11.23], [0.0, 2.92, 11.31], [0.0, 0.1, 11.31], [1.4, 1.4, 11.38], [0.0, 0.2, 13.22], [1.4, 4.32, 13.29], [1.4, 1.5, 13.29], [2.8, 2.8, 13.37], [1.4, 1.59, 15.21], [0.0, 0.07, 15.28], [0.0, 2.89, 15.28], [1.4, 4.19, 15.36], [0.0, 2.98, 17.19], [1.4, 1.46, 17.27], [1.4, 4.28, 17.27], [2.8, 5.58, 17.35], [1.4, 4.37, 19.18], [5.6, 2.85, 19.26], [5.61, 0.03, 19.26], [1.4, 1.33, 19.37], [5.6, 0.12, 21.16], [1.4, 4.24, 21.27], [1.4, 1.4, 21.26], [2.8, 2.7, 21.35], [1.4, 1.5, 23.24], [0.02, 5.55, 23.28], [0.0, 2.81, 23.22], [1.4, 4.07, 23.2], [4.21, 1.71, 7.27], [2.8, 0.21, 7.26], [2.8, 2.95, 7.37], [4.21, 4.27, 7.38], [2.8, 3.08, 9.2], [4.2, 1.5, 9.27], [4.2, 4.37, 9.3], [0.0, 0.01, 9.4], [4.2, 4.44, 11.23], [2.8, 2.92, 11.31], [2.8, 0.1, 11.31], [4.2, 1.4, 11.38], [2.8, 0.2, 13.22], [4.2, 4.32, 13.29], [4.2, 1.5, 13.29], [5.61, 2.8, 13.37], [4.2, 1.59, 15.21], [2.8, 0.07, 15.28], [2.8, 2.89, 15.28], [4.2, 4.19, 15.36], [2.8, 2.98, 17.19], [4.2, 1.46, 17.27], [4.2, 4.28, 17.27], [5.61, 5.58, 17.35], [4.2, 4.38, 19.18], [2.81, 2.85, 19.26], [2.8, 0.03, 19.26], [4.2, 1.33, 19.33], [2.81, 0.12, 21.16], [4.2, 4.25, 21.27], [4.2, 1.41, 21.26], [0.0, 2.7, 21.35], [4.21, 1.5, 23.14], [2.79, 5.55, 23.28], [2.8, 2.82, 23.22], [4.21, 4.09, 23.32], [1.4, 4.19, 43.06], [1.4, 1.37, 43.15], [4.21, 1.38, 43.06], [4.2, 4.19, 43.15], [1.4, 1.37, 41.18], [0.0, 5.6, 41.16], [2.8, 5.6, 41.16], [4.21, 4.19, 41.18], [2.8, 2.78, 41.16], [-0.0, 2.78, 41.16], [4.2, 1.37, 39.18], [4.21, 4.19, 39.19], [1.4, 4.19, 39.17], [1.4, 1.37, 39.19], [4.21, 4.19, 37.21], [2.8, 2.78, 37.21], [0.0, 2.78, 37.21], [1.4, 1.37, 37.21], [0.0, 5.6, 37.21], [2.8, 5.6, 37.21], [1.4, 4.19, 35.22], [1.4, 1.37, 35.22], [4.21, 1.37, 35.22], [4.21, 4.19, 35.22], [1.4, 1.37, 33.23], [0.0, 5.6, 33.23], [2.8, 5.6, 33.23], [4.21, 4.19, 33.23], [2.8, 2.78, 33.23], [0.0, 2.78, 33.23], [4.21, 1.37, 31.24], [4.21, 4.19, 31.24], [1.4, 4.19, 31.24], [1.4, 1.37, 31.24], [4.21, 4.19, 29.25], [2.8, 2.78, 29.26], [0.0, 2.78, 29.26], [1.4, 1.38, 29.25], [0.0, 5.6, 29.24], [2.8, 5.6, 29.24], [1.4, 4.2, 27.24], [1.4, 1.41, 27.26], [4.21, 1.37, 27.25], [4.21, 4.16, 27.27], [1.4, 1.33, 25.28], [5.6, 5.62, 25.33], [2.81, 5.62, 25.33], [4.21, 4.23, 25.29], [2.8, 2.77, 25.23], [0.0, 2.77, 25.23]], "largest_force_eV_per_A": 0.011}, "run_times": ["structure search with the learned potential PET-MAD and D3 (122 atoms): 254 s on 16 vCPUs (AMD EPYC).", "r²SCAN+rVV10 potentials and edges of a bulk crystal in our DFT code, 2 runs (4 to 10 atoms): 6 to 12 s each on 16 vCPUs (AMD EPYC, Intel Xeon).", "HSE06 band edges of a bulk crystal in our DFT code, 2 runs (4 to 10 atoms): 6 to 20 s each on 16 vCPUs (AMD EPYC).", "r²SCAN+rVV10 relaxation of a slab in our DFT code, 5 runs (50 to 122 atoms): 46 to 3,560 s each on 16 vCPUs (AMD EPYC, Intel Xeon).", "r²SCAN+rVV10 single point of a slab in our DFT code, 5 runs (50 to 122 atoms): 32 to 892 s each on 16 vCPUs (AMD EPYC, Intel Xeon)."]}